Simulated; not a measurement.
{"property": "local vibrational modes of a defect", "host": "wurtzite GaN", "formula": "GaN", "defect": "Mg on a site of Ga", "symbol": "Mg_Ga", "charge": "-1", "space_group_of_the_host": "P6_3mc", "series": ["Local modes of an atom on a site of Ga in wurtzite GaN", "Local modes of Mg_Ga in wurtzite GaN, by charge", "Local modes of Mg_Ga(-1) across hosts"], "method": "Every value is calculated by DFT, and not measured, in the plane-wave PAW program VASP 6.6.1, and is in the meta-GGA r²SCAN unless it's under another method's name. The cell has 72 sites, on the lattice of r²SCAN in our DFT code, with one mean-value k-point, a cutoff of 500 eV and the PAW files Ga_d_GW, Mg and N_GW_new. Its charge has a uniform background, and its forces no correction for that. Each run began with a rough one in PBEsol, from neutral atoms, whose mismatch in charge can set off a BRMIX warning there. The form and spin that it starts from were the lowest at this charge in HSE06, in a search of many sites, shapes and spins in our DFT code, on an earlier build, in which this charge is stable for some Fermi levels. That leaves out states whose carrier spreads into the host's bands. Such a search misses a lower form in about 4% of cases. r²SCAN relaxed that start, and moved the light atom (Mg#1) by ±0.02 Å along three axes. The other force constants began as the perfect supercell's in r²SCAN, with guessed springs for new bonds. Those that a local mode needs were then calculated, by further moves along it, until at least 95% of it lay along calculated moves. That analysis is by our own code. To compare methods, the screened hybrid HSE06 and the GGAs PBEsol and RPBE were each set to relax the defect in that cell, and to move it there along the highest of those modes, up to three (only the highest of a degenerate set), allowing for a small change in their shape. All keep that one lattice. Each method's own would change its values. There is no dispersion term, spin–orbit coupling, temperature or zero-point expansion of the lattice.", "lab_check": "For modes of heavier atoms, r²SCAN passed a check against 45 measured lines in semiconductors, with none in an oxide. It found no mode for one. Its harmonic values of the rest were 2.0% off on average and 9% at worst, and its changes between defects in one host were 8% off, with the right sign in 269 of the 270 that were over 3%. HSE06 was about 2% off, and PBEsol and RPBE 3 to 4% too low. Over both H and heavier atoms, 45 isotope shifts were 4.6% off. Most of the measured lines were read in abstracts, reviews and tables, and no mode in a gap of the host's bands was among them.", "known_error": "In 95 defects in oxides, nitrides and other crystals with wide gaps, a cell of about twice this size changed local modes by 0.5% on average and 2.6% at most, but for one that relaxed otherwise. A 2×2×2 k-mesh changed those of about 120 defects by 0.2% on average and 3% at most. Harder PAW files at 950 eV changed 115 defects' modes by 0.5% on average and 7% at most. Moving every atom changed three defects' by at most 0.2%. A mode near a band's edge can count as local in one cell and not in another, and one can be missed if it's weakly localised, above all in a gap, or if it lies mostly on a displaced neighbour. Under 1,000 cm⁻¹ HSE06's values, which come from its forces, are now and then rough. ", "definitions": "A local mode here lies outside the perfect crystal's phonon bands (over 1% above their top, or in a gap and 2.5% clear of them), and has at least 30% of its kinetic energy on the light atoms and their neighbours. The defect's other atoms may have modes of their own, which are given apart, and only where they were calculated and lie over 2% above the bands. The point group is that of the atoms within about 3 Å of the defect, to 0.05 Å. Modes that it makes degenerate are given as one, at their mean, since the cell's shape and its k-points can split them, and can lower the point group too. Wavenumbers are harmonic unless they're called anharmonic, and are for each element's commonest isotope. Whether a mode shows in infrared absorption or Raman scattering isn't calculated. A light atom's force constants and own wavenumbers are with every other atom held, along its three principal axes, and aren't lines of a spectrum. Its quartiles are those of the wavenumbers among which its kinetic energy along that axis is shared once all atoms move. Inside the host's bands these are rough, since they rest mostly on the perfect crystal's force constants, and are no sharp lines. A small v is a vacancy.", "structure_in_r²SCAN": {"shape": "One Mg lies on a 4-fold site of Ga, with 4 N at 2.03 to 2.04 Å.", "point_group": "C3v", "atoms_Å": {"Mg#1": "0.000 0.000 0.000", "N#2": "-1.667 -0.956 -0.649", "N#3": "0.000 1.922 -0.649", "N#4": "1.666 -0.960 -0.650", "N#5": "0.000 0.002 2.040", "Ga#6": "0.001 1.850 -2.561", "Ga#7": "-1.579 2.762 0.008", "Ga#8": "0.001 1.824 2.611", "Ga#9": "1.579 2.759 0.009", "Ga#10": "-3.184 -0.011 0.009", "Ga#11": "-1.579 -0.907 2.611", "Ga#12": "3.184 -0.015 0.008", "Ga#13": "1.578 -0.908 2.610"}, "largest_force_left_eV/Å": 0.007}, "electrons_in_r²SCAN": {"net_spin_μB": 0, "least_gap_within_one_spin_at_the_k_point_eV": 3.58, "energies_of_other_net_spins_above_it_unrelaxed_eV": {"2 μB": 3.53}}, "top_of_the_host's_phonon_bands_in_r²SCAN": "742 cm⁻¹, from the force constants of a perfect cell of 156 sites. Those lack the long-range field of the longest longitudinal optical waves, which may lie higher, or in a gap. Without that field a gap among the optical bands can also close, and a mode in it then isn't listed.", "local_modes": [{"r²SCAN_wavenumber_cm⁻¹": 373, "degeneracy": 2, "split_in_this_cell_into_cm⁻¹": [375, 372], "lies": "in the gap between the host's phonon bands, from 342 to 538 cm⁻¹", "shares_of_its_kinetic_energy": {"Mg#1": 0.41, "Ga#10": 0.05, "Ga#12": 0.05, "Ga#9": 0.05, "Ga#7": 0.04, "Ga#6": 0.03, "N#4": 0.02, "N#2": 0.02, "N#3": 0.02}, "isotopes_in_r²SCAN": [{"change": "²⁶Mg in place of ²⁴Mg at Mg#1", "wavenumber_cm⁻¹": 367, "shift_cm⁻¹": -5.9}], "by_method_cm⁻¹": {"r²SCAN": 375, "HSE06": 375, "PBEsol": 362, "RPBE": 367}, "methods'_range_as_%_of_their_mean": 3.5}, {"r²SCAN_wavenumber_cm⁻¹": 367, "degeneracy": 1, "lies": "in the gap between the host's phonon bands, from 342 to 538 cm⁻¹", "shares_of_its_kinetic_energy": {"Mg#1": 0.37, "Ga#8": 0.1, "Ga#13": 0.1, "Ga#11": 0.09, "Ga#6": 0.04, "N#5": 0.03}, "moves_for_a_longest_of_1": {"Mg#1": "-0.03 -0.02 -1.00", "N#2": "-0.13 -0.07 -0.08", "N#3": "0.00 0.12 -0.06", "N#4": "0.11 -0.07 -0.07", "N#5": "0.00 0.00 -0.37", "Ga#6": "0.01 -0.14 0.13", "Ga#7": "0.04 -0.02 -0.03", "Ga#8": "-0.01 0.27 0.14", "Ga#9": "-0.03 -0.02 -0.03", "Ga#10": "0.05 -0.02 -0.06", "Ga#11": "-0.22 -0.14 0.13", "Ga#12": "-0.04 -0.02 -0.05", "Ga#13": "0.22 -0.15 0.14"}, "changes_of_bonds_with_those_moves": {"Mg#1–N#2": -0.19, "Mg#1–N#3": -0.17, "Mg#1–N#4": -0.16, "Mg#1–N#5": 0.63}, "direction_of_Mg#1's_move": "2° from the c axis", "isotopes_in_r²SCAN": [{"change": "²⁶Mg in place of ²⁴Mg at Mg#1", "wavenumber_cm⁻¹": 362, "shift_cm⁻¹": -5.1}], "by_method_cm⁻¹": {"r²SCAN": 367, "HSE06": 366, "PBEsol": 355, "RPBE": 360}, "methods'_range_as_%_of_their_mean": 3.2}], "light_atoms_in_r²SCAN": [{"atom": "Mg#1", "neighbours_Å": {"N#2": 2.028, "N#3": 2.029, "N#4": 2.029, "N#5": 2.04}, "principal_axes": [{"axis": "-0.94 -0.33 -0.01", "force_constant_eV/Å²": 14.4, "own_wavenumber_cm⁻¹": 404, "quartiles_cm⁻¹": [290, 370, 370]}, {"axis": "-0.33 0.94 0.00", "force_constant_eV/Å²": 14.4, "own_wavenumber_cm⁻¹": 403, "quartiles_cm⁻¹": [290, 370, 370]}, {"axis": "-0.01 0.00 1.00", "force_constant_eV/Å²": 13.1, "own_wavenumber_cm⁻¹": 386, "quartiles_cm⁻¹": [280, 370, 370]}]}], "bonds_by_method_Å": {"mean from Mg#1 to N#2, N#3, N#4 and N#5": {"r²SCAN": 2.031, "HSE06": 2.038, "PBEsol": 2.039, "RPBE": 2.024}}, "host_crystal": {"primitive_cell_Å": ["3.1839 0.0000 0.0000", "-1.5920 2.7574 0.0000", "0.0000 0.0000 5.1846"], "supercell_matrices": {"72 sites": [[-2, 1, 1], [2, -1, 1], [3, 3, 1]]}}, "run_times": ["r²SCAN relaxation, force constants and local modes, in VASP, in the small cell (72 atoms): 2,371 s on 16 vCPUs (AMD EPYC).", "HSE06 relaxation and displacements, in VASP, in the small cell (72 atoms): 2,596 s on 32 vCPUs (AMD EPYC).", "PBEsol relaxation and displacements, in VASP, in the small cell (72 atoms): 377 s on 16 vCPUs (Intel Xeon).", "RPBE relaxation and displacements, in VASP, in the small cell (72 atoms): 497 s on 16 vCPUs (AMD EPYC).", "r²SCAN single point at another spin, in VASP, in the small cell (72 atoms): 265 s on 16 vCPUs (AMD EPYC)."]}